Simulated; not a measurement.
{"formula": "Rb3CuSi4", "space_group": "Pmmn", "property": "orbital make-up of the electronic states", "method": {"name": "r²SCAN, with Löwdin's projections of the states", "program": "our DFT code", "known_error": "In our tests on 61 crystals, our DFT code and VASP agreed within 0.05 eV on a centre and 1 point on a share nine times in ten, but another choice of orbitals often changes a share by 10 to 60% of itself, and typically moves a centre by 0.1 eV, or by 0.3 for an early metal's d and 0.7 for a metal's p."}, "notes": ["Our DFT code projects the states on free atoms' orbitals, made orthogonal by Löwdin's method, and our own script averages over energy, so counts and shares are approximate.", "A shell's centre is the mean energy of the middle 80% of its filled states, over all its element's atoms, and its marks are the means around their 10% and 90% points. Its count includes its share of the bonds, so a formally empty shell has one too.", "Energies are from the valence-band top, and states are counted down to −12 eV, or −17 for Rb 4p and Si 3p. A shell may have gaps between its marks, so its centre is a mean and needn't be a level. Weight in a distant band can pull a mark far out, and the centre too.", "The shares of the highest filled and the lowest empty state are means over any states that are degenerate with them. Those within 0.3 eV can differ, since a flatter band nearby can outweigh that state.", "The rest of the states lies in shells that aren't named, such as most elements' outer s, or in no orbital, as between the atoms. Most metals' empty p shells aren't projected on, so their neighbours' counts and shares take in part of that weight.", "These states are calculated without spin–orbit coupling, which would split Rb 4p.", "The remaining notes are on the crystal's structure and ground state.", "In an intermetallic compound, boride, carbide or silicide of a transition metal, the gap in r²SCAN can be too wide as well as too narrow."], "values": {"filled_shells": {"Rb 4p": {"electrons_per_atom": 6.0, "centre_eV": -11.96, "lower_mark_eV": -12.3, "upper_mark_eV": -11.7}, "Cu 3d": {"electrons_per_atom": 9.8, "centre_eV": -2.54, "lower_mark_eV": -3.1, "upper_mark_eV": -1.4}, "Si 3p": {"electrons_per_atom": 3.1, "centre_eV": -2.04, "lower_mark_eV": -7.3, "upper_mark_eV": -0.4}}, "shares_within_0.3_eV_of_the_valence_band_top_percent": {"Si 3p": 72, "Cu 3d": 17, "the rest": 12}, "shares_within_0.3_eV_of_the_conduction_band_bottom_percent": {"Si 3p": 63, "Cu 3d": 1, "the rest": 37}, "shares_of_the_highest_filled_state_percent": {"Si 3p": 69, "Cu 3d": 19, "the rest": 12}, "shares_of_the_lowest_empty_state_percent": {"Si 3p": 64, "Cu 3d": 1, "the rest": 35}}, "structure": {"origin_choice": 2, "cell": {"a": 6.912, "b": 12.499, "c": 5.711}, "sites": [["Rb", "2a", 0.25, 0.25, 0.0597], ["Rb", "4e", 0.25, 0.0172, 0.6575], ["Cu", "2b", 0.25, 0.75, 0.8062], ["Si", "4e", 0.25, 0.6504, 0.1625], ["Si", "4f", 0.5707, 0.25, 0.5515]], "relaxed_in": "r²SCAN", "starting_structure": "a guess, made by putting other elements into another crystal's structure, and relaxing or resizing it with learned potentials"}, "ground_state": {"method": "r²SCAN", "program": "our DFT code", "energy_above_hull_meV_per_atom": 0, "magnetic_order": "none"}, "notes_on_the_results": {"notes": ["The highest energy at which Rb 4p holds most of the states is −11.72 eV, and the next band begins 0.50 eV above that."]}, "run_times": {"this_property": ["Our DFT code, r²SCAN single point with density of states (16 atoms, 60 k-points, 400-point k-mesh for the density of states): 43 s on 16 vCPUs (Intel Xeon)."]}}